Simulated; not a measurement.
{"formula": "FrOsF6", "space_group": "R-3", "property": "Bader charges", "method": {"name": "r²SCAN, with Bader's analysis of the density", "program": "our DFT code", "known_error": "In our tests on over 100 crystals, our DFT code's and VASP's mean charges of an element differed by 0.01 e in the median, and by about 0.3 e at most, in perchlorates, where our DFT code's match a calculation with all the electrons."}, "notes": ["A Bader charge is not an oxidation state: in a salt it's usually smaller, and in an alloy it also counts how the atoms share the space.", "Our own script averages the atoms' charges, and gives any maximum of the density on a bond between two like atoms of a non-metal or metalloid to those atoms.", "The values leave out spin–orbit coupling.", "The remaining notes are on the crystal's structure and ground state.", "Nearly all the compounds of Fr from which the hull is built are copies of like elements' compounds, so a missing competing phase is likelier than usual.", "With spin–orbit coupling a gap in r²SCAN is usually too narrow, so it needn't be nearer the real one than the gap without.", "The magnetic orders were compared without spin–orbit coupling, which is strong on Os, and can change which is lowest.", "r²SCAN can choose the wrong magnetic order, or give one to a crystal that really has none."], "caution": "The crystal's structure or ground state is in some doubt; see the notes after the results.", "values": {"mean_charges_e": {"Fr": 0.98, "Os": 2.76, "F": -0.62}, "mean_basin_volumes_Å3": {"Fr": 40.2, "Os": 10.4, "F": 16.5}}, "structure": {"cell": {"a": 7.963, "c": 8.182}, "sites": [["Fr", "3a", 0, 0, 0], ["Os", "3b", 0, 0, 0.5], ["F", "18f", 0.0463, 0.2113, 0.6353]], "relaxed_in": "r²SCAN", "starting_structure": "a guess, made by putting other elements into another crystal's structure, with its cell estimated from like compounds, by learned potentials and a fit to DFT's volumes"}, "ground_state": {"method": "r²SCAN", "program": "our DFT code", "energy_above_hull_meV_per_atom": 0, "magnetic_order": "antiferromagnetic"}, "notes_on_the_results": {"notes": ["The remaining notes are on the crystal's structure and ground state.", "Without a U, the gap in r²SCAN of a compound with moments on an open d shell can be several times too narrow."]}, "run_times": {"this_property": ["Our DFT code, r²SCAN single point with Bader charges (16 atoms, 162 k-points, spin-polarised): 23 s on 16 vCPUs (Intel Xeon)."]}}